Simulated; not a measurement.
{"film": "amorphous Ga–Zn oxide (Ga:Zn = 1:2)", "defect": "one Cl in place of an O", "series": "Cl atoms in place of O in amorphous Ga–Zn oxide (Ga:Zn = 1:2), from site to site", "method": "Plane-wave PAW DFT in our DFT code, at the one k-point (¼, ¼, ¼) and at the film's own fixed lattice. r²SCAN found the structures, with the middle of a smooth cutoff at 330 eV in the searches and then at 540 eV. HSE06, DD-PBE0 and HISS are single points at those structures, at 510 eV. DD-PBE0 has 1/ε∞ = 0.302 of exact exchange, by the film's calculated ε∞, and HISS is a double range-separated hybrid. An even number of electrons was relaxed without spin, and then tested for a lower magnetic state in r²SCAN, but not in the hybrids. \"HSE06, relaxed\" is no single point, but has each structure converged again in HSE06. At each charge DFT relaxed starting structures about the site. Where a first round of those gave a form of the wanted sort, with an even number of electrons, a learned potential proposed more. The lowest form of that sort was taken, which needn't be the lowest in the cell. Where hops were searched, it then settled, step by step, into any lower minimum that it reaches with its charge kept, either over less than 0.2 eV or, if that minimum is no hop away, by a way no higher than its lowest hop. The film wasn't annealed about it. At +1 it's the ion Cl⁻ at the chosen O's site, or within 2.5 Å of it. At −1, r²SCAN searched for a form that traps two further electrons on metals, of which one lies within 4.2 Å of that site or of the ion. Where there is none, or the level (+1/−1) lies over the conduction edge, it's a shallow donor as far as this search shows, and any such trap is at most metastable. Its starts had the ion at or beside its site, so that form and level are for an ion that has had no time to diffuse away. Parting into a neutral vacancy and a distant ion is often lower, and is estimated apart, where both were calculated. That adds the vacancy's formation energy to that of the added ion that is its cell's lowest in r²SCAN, with no interaction or barrier. Charge 0 wasn't searched, since all three traps of one electron that we tested gave it to the band in a larger cell. A hop moves the defect by over 1.5 Å, or changes which anions are bonded to each other. It keeps its charge all the way, and in r²SCAN has a barrier back of at least 0.15 eV. Ways on which the charge leaves for a band weren't aimed at, and don't count. A move of under 2.5 Å counts only if the ion both loses a metal and gains one. Changing places with an O was hardly searched. A hop may only cross the void that it's in, and leaving that can take several times as much, so the lowest doesn't show how mobile it is. Its hops were aimed at places between the film's atoms. Most leave its own site vacant, though an O may move in. Those by way of a second vacancy, which may be far lower, weren't searched. A hop's barrier is r²SCAN's highest saddle over the start, with no zero-point energy or correction for images. Where it has several, those within 0.1 eV of that one were tested too, and some lower ones, as where its prefactor is large. Its rate adds the waiting time over any of them that lengthens the wait by a quarter or more in some method. An untested one may still be the slowest. A rate is along that one way, and counts no time in any minimum but the start. A hop's end may fall further. A single hop may be undone, so these aren't the activation energies of diffusion. Climbing-image nudged elastic bands (NEBs) ran towards the likeliest neighbouring minima. A saddle was sought at each hump, and any that converged was relaxed down both sides, until saddles, or NEBs with no hump, joined the two ends, or a few rounds had run. The lowest hops found are given, with each sort of end in turn. Rates are from harmonic transition-state theory with quantum modes and no thermal expansion, times Skodje and Truhlar's tunnelling factor for a parabolic barrier. A prefactor is one saddle's rate divided by exp(−barrier/kT), so it includes the zero-point energy, which the barrier leaves out. Every method's rate has r²SCAN's prefactor, in which any other mode within 15 cm⁻¹ of zero counts as 15. The modes are the whole cell's, at the lower cutoff. Structures and charges are r²SCAN's. A way that was still unjoined after a few rounds of NEBs was dropped, unless those put it under every joined hop, in which case more were run. In, Ga and Zn count as bonded to O, F or N within 2.65, 2.35 and 2.5 Å, and to Cl within 0.35 more. Two anions are bonded within 2.1 Å, or 2.3 with Cl. A metal's count of O leaves out an added O₂. Its bond to O is broken or made if it passes that length by 0.15 Å on both sides.", "film's_making": "The film is modelled by 7 cubic, periodic and stoichiometric cells of 156 atoms, with no surface and no hydrogen of their own. A learned potential cooled each from a melt, at 30 K/ps from 1,900 to 700 K, at no pressure. Most compositions were cooled more slowly, but those like this one then tend to crystallise. 1 more of this film's cells was dropped for beginning to crystallise. r²SCAN relaxed the cells to zero pressure, though a cube keeps a shear stress of about 1 GPa, and aged them: it put a vacancy (neutral, and +2) or a proton at each O, or a hydride beside each metal atom, relaxed, undid that and relaxed again, and kept any form that was over 0.04 eV lower with no O–O or metal–metal bond. A wider search can still find lower ones. A sputtered or ALD film isn't made so, and its structure may differ.", "known_errors": "At 14 sites of seven such defects in two compositions, r²SCAN's search was repeated with about twice the starts and paths. Two, of F and Cl in an O's place, found lower starts and hadn't ended. Of the others' 14 lowest barriers, eight stayed within 0.05 eV, and six fell, by 3 to 23%, so a lower hop is often missed. Converged again in cells four times as large, in r²SCAN at the lower cutoff, 13 barriers moved by 0.06 eV (root mean square; 4% of their mean), and one of them by about 20%. Another, which moves 26 atoms, didn't converge there. At the same structures, 94 r²SCAN barriers, none of them O₂'s, differed in VASP by 0.05 eV (root mean square; 4% of their mean), and the oxide ion's by 9%. Against the RPA at the same structures, 131 barriers of F, Cl, N₂ and the oxide ion differed by 8% in r²SCAN, 4% in HSE06, 5% in DD-PBE0 and 14% in HISS (root mean squares, over their mean of 1.3 eV). These defects' prefactors weren't tested, and nor was the harmonic approximation.", "lab_check": "We know of no measured barrier or rate that is surely this defect's, so these values are unchecked.", "cell": {"atoms": "Ga24 Zn48 O84", "side_Å": 12.61, "film's_density_g/cm³": 5.14}, "site": "cell 3, site 113 (GaZn3), an O that was chosen at random, apart from its cell's others", "charges": [{"charge": "+1", "start": {"it_is": "a chloride ion", "its_anions": [{"atom": "Cl", "its_metals_(and_how_many_O_each_has)": "Zn at 2.27 Å (3 O), Zn at 2.42 Å (3 O), Zn at 2.58 Å (4 O)", "Bader_charge_e": -0.64}]}, "search": "18 relaxations at neighbouring places, 13 NEBs and 12 saddles, some of which may be the same", "hops": [{"hop": "Cl moves to another place", "its_move_Å": 5.12, "its_metals": {"kept": "none", "lost": "Zn3", "gained": "GaZn"}, "from_its_site_at_the_start_and_the_end_Å": [0.4, 5.1], "an_O_ends_within_1_Å_of_where_it_was": false, "saddles_on_the_way": 2, "film's_change": {"furthest_move": "Cl by 5.12 Å", "move_over_0.5_Å": "1 Cl, 2 Zn, 2 O and 1 Ga", "bonds_broken": "1 Zn–O", "bonds_made": "1 Ga–O and 3 Zn–O"}, "saddle": {"its_unstable_mode_moves_most": "Cl", "its_anions": [{"atom": "Cl", "its_metals_(and_how_many_O_each_has)": "Zn at 2.29 Å (4 O), Zn at 2.32 Å (3 O), Zn at 2.40 Å (3 O), Zn at 2.57 Å (4 O)", "Bader_charge_e": -0.64}], "atoms_within_3.5_Å_of_the_moving_Cl_xyz": "Cl 0.00 0.00 0.00; Zn 2.18 0.66 0.25; Zn -1.75 0.80 1.30; Zn 0.01 -0.16 -2.40; Zn 0.33 -1.07 2.32; O 1.49 0.92 -2.12; O -1.69 -1.03 1.99; O 1.99 0.03 2.14; O -2.82 1.29 -0.18; O -1.16 -1.50 -2.69; O -1.01 1.49 -3.00", "imaginary_wavenumber_cm⁻¹": 54}, "end": {"it_is": "a chloride ion", "its_anions": [{"atom": "Cl", "its_metals_(and_how_many_O_each_has)": "Ga at 2.56 Å (4 O), Zn at 2.59 Å (3 O)", "Bader_charge_e": -0.71}]}, "end_over_the_start_eV": {"r²SCAN": 0.99, "HSE06": 1.1, "DD-PBE0": 1.18, "HISS": 1.4, "HSE06, relaxed": 1.1}, "barrier_eV": {"r²SCAN": 1.67, "HSE06": 1.77, "DD-PBE0": 1.82, "HISS": 2.01, "HSE06, relaxed": 1.77}, "barrier's_range_across_methods": {"eV": 0.33, "percent_of_their_mean": 18}, "zero-point_change_eV": -0.03, "rates": {"100 °C": {"prefactor_THz": 1.7, "log10_of_the_rate_per_second": {"r²SCAN": -10.4, "HSE06": -11.7, "DD-PBE0": -12.3, "HISS": -14.9, "HSE06, relaxed": -11.7}, "range_in_decades": 4.5}, "250 °C": {"prefactor_THz": 1.4, "log10_of_the_rate_per_second": {"r²SCAN": -4.0, "HSE06": -4.9, "DD-PBE0": -5.4, "HISS": -7.2, "HSE06, relaxed": -5.0}, "range_in_decades": 3.2}, "400 °C": {"prefactor_THz": 1.2, "log10_of_the_rate_per_second": {"r²SCAN": -0.4, "HSE06": -1.2, "DD-PBE0": -1.5, "HISS": -2.9, "HSE06, relaxed": -1.2}, "range_in_decades": 2.5}}}], "barriers_of_the_other_hops_that_were_found,_in_r²SCAN_at_the_lower_cutoff_eV": [1.96, 2.39, 2.39, 3.33]}], "note_on_the_runs": "A run of rough relaxations has up to four, with the time of all and the steps of the longest.", "run_times": ["rough r²SCAN relaxations of a search, in our DFT code, 5 runs (156 atoms): 279 to 703 s each on 4 vCPUs (AMD EPYC).", "rough r²SCAN bands, with their saddles and descents, in our DFT code, 13 runs (156 atoms): 230 to 2,701 s each on 4 vCPUs (AMD EPYC, AMD EPYC 9755, Intel Xeon).", "r²SCAN saddle search and single point, in our DFT code (156 atoms): 197 s on 8 vCPUs (AMD EPYC).", "single points in HSE06, DD-PBE0, HISS, with the search for lower states, in our DFT code, 2 runs (156 atoms): 581 to 930 s each on 16 vCPUs (AMD EPYC, Intel Xeon).", "HSE06 saddle search and single point, in our DFT code (156 atoms): 775 s on 16 vCPUs (Intel Xeon 6975P-C).", "r²SCAN relaxation and single point, in our DFT code (156 atoms): 234 s on 8 vCPUs (AMD EPYC).", "HSE06 relaxation and single point, in our DFT code (156 atoms): 1,130 s on 16 vCPUs (Intel Xeon).", "the whole cell's rough r²SCAN force constants, by finite differences, in our DFT code, 2 runs (156 atoms): 9,924 to 12,528 s each on 4 vCPUs (AMD EPYC)."]}